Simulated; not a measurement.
{"property": "energy of slip along a plane", "host": "PdGe", "host_structure": "MnP-type", "slip": "slip by [0 1 0] on (1 0 1)", "series": ["The slip by [0 1 0] on (1 0 1) in MnP-type crystals", "Slip in MnP-type PdGe"], "definition": "It's the generalised stacking-fault energy: the excess over the perfect crystal, for each unit of area, as the crystal above a plane slips on that below. Its highest value is the unstable fault energy, and isn't a dislocation's Peierls barrier. On the straight path the atoms and the cell relax only along the normal. Its second half mirrors its first. On the free path they also relax sideways, at right angles to the vector. No atom relaxes along the vector, and the plane keeps its smallest cell, so a lower route may exist. This slip was chosen for its wide gap and short vector, and needn't be one that the crystal uses. Where the plane has unlike gaps between its layers of atoms, the curve is for one of them, which the structure shows.", "method": "r²SCAN, with plane waves and PAW, in a leaning periodic cell of 40 atoms with no vacuum, and one slip plane in its 21 Å. The learned potential PET-MAD mapped 143 shifts, up to 1.2 Å to either side of the straight path, in each of 3 gaps between atomic planes, and chose the gap. Its lowest route gave the free path's starts. The plane waves faded out smoothly about a cutoff of 390 eV, with Gaussian smearing of 0.2 eV, and energies are taken to zero width. It was relaxed on 9×4×2 (generalised) k-points, and its energy is on 16×7×2 (generalised). The DFT code's search for lower electronic states ran on each final structure, on the coarser mesh, and included magnetic ones. PBEsol, RPBE and LDA repeated the highest points as single points on r²SCAN's structures, at 360, 360 and 360 eV. The structures were scaled by 0.994 for PBEsol, 1.018 for RPBE and 0.986 for LDA, which brings the pure host to that functional's own volume. There is no spin–orbit coupling, and no vibration or temperature. Neighbours are listed out to 3.04 Å, or to 1.22 times the nearest one's distance if that is more.", "known_errors": "The energy of slip hasn't been checked against measurements. Cells half as long again moved six curves' tops by 0.3% on average. A search on a wider grid, with about four times the points, found no lower unbroken path for any of 20 curves drawn at random.", "geometry_r2SCAN": {"vector_in_the_printed_cells_ang": [-3.563, 0.0, 0.0], "its_length_ang": 3.563, "gap_between_the_atomic_planes_ang": 1.597}, "straight_path": {"highest_energy_mJ_per_m2": {"r2SCAN": 906, "PBEsol": 992, "RPBE": 745, "LDA": 1038}, "agreement": "The methods agree on the sign. They span 293, or 32% of their mean size.", "its_share_of_the_vector": 0.5, "steepest_slope_r2SCAN_GPa": 7.95, "curve_r2SCAN": {"share_of_the_vector": [0.083, 0.167, 0.25, 0.333, 0.417, 0.5], "energy_mJ_per_m2": [118, 345, 567, 749, 866, 906], "restoring_stress_GPa": [6.81, 7.81, 6.88, 5.16, 2.61, 0.0], "expansion_along_the_normal_ang": [0.04, 0.13, 0.22, 0.31, 0.39, 0.43], "shortest_distance_across_the_plane_ang": ["Pd–Ge 2.51", "Pd–Ge 2.47", "Pd–Ge 2.46", "Ge–Pd 2.46", "Pd–Ge 2.46", "Pd–Ge 2.46"]}, "at_the_highest_point_r2SCAN": {"on_the_coarser_mesh_mJ_per_m2": 915, "nearest_inequivalent_atoms": [{"element": "Ge", "height_ang": -3.43, "neighbours_ang": "1 Pd at 2.497, 1 Pd at 2.529, 2 Pd at 2.549, 2 Pd at 2.645, 2 Ge at 2.927", "bader_charge_e": 0.4}, {"element": "Ge", "height_ang": -2.83, "neighbours_ang": "2 Pd at 2.471, 1 Pd at 2.481, 3 Pd at 2.636, 2 Ge at 3.038", "bader_charge_e": 0.43}, {"element": "Ge", "height_ang": -1.66, "neighbours_ang": "2 Pd at 2.544, 1 Pd at 2.552, 2 Pd at 2.709, 2 Ge at 3.038", "bader_charge_e": 0.33}, {"element": "Ge", "height_ang": -1.22, "neighbours_ang": "1 Pd at 2.462, 1 Pd at 2.486, 2 Pd at 2.537, 1 Pd at 2.696, 2 Ge at 2.927", "bader_charge_e": 0.33}, {"element": "Pd", "height_ang": -1.14, "neighbours_ang": "1 Ge at 2.529, 2 Ge at 2.537, 2 Ge at 2.544, 1 Pd at 2.867, 1 Pd at 2.899", "bader_charge_e": -0.42}, {"element": "Pd", "height_ang": -1.14, "neighbours_ang": "1 Ge at 2.462, 2 Ge at 2.471, 1 Ge at 2.486, 1 Ge at 2.552, 2 Pd at 2.909", "bader_charge_e": -0.41}], "cell_ang": [[3.563, 0.0, 0.0], [0.0, 8.527, 0.0], [-1.782, 2.449, 21.666]], "atoms_ang": ["Pd 0.891 7.267 0.754", "Pd 2.673 3.028 0.805", "Ge 0.891 1.225 0.989", "Ge 0.891 4.767 1.652", "Ge 2.673 6.935 2.528", "Ge 2.673 1.950 3.272", "Pd 0.891 8.674 3.377", "Pd 2.673 4.435 3.430", "Pd 0.891 2.641 5.011", "Pd 2.673 6.929 4.994", "Ge 0.891 5.125 5.259", "Ge 0.891 8.668 5.859", "Ge 2.673 2.308 7.025", "Ge 2.673 5.851 7.465", "Pd 0.891 4.047 7.546", "Pd 2.673 8.336 7.539", "Pd 2.673 6.541 9.829", "Pd 0.891 2.303 9.821", "Ge 2.673 9.026 9.903", "Ge 2.673 4.041 10.343", "Ge 0.891 6.209 11.509", "Ge 0.891 9.752 12.109", "Pd -0.891 7.948 12.373", "Pd 0.891 3.709 12.356", "Pd -0.891 1.915 13.937", "Pd 0.891 6.203 13.990", "Ge -0.891 4.399 14.096", "Ge -0.891 7.942 14.839", "Ge 0.891 10.110 15.715", "Ge 0.891 5.125 16.378", "Pd -0.891 3.321 16.562", "Pd 0.891 7.610 16.614", "Pd -0.891 5.815 18.194", "Pd 0.891 10.104 18.211", "Ge -0.891 8.300 18.404", "Ge -0.891 3.316 19.054", "Ge 0.891 5.483 19.979", "Ge 0.891 9.026 20.630", "Pd -0.891 7.222 20.822", "Pd 0.891 2.983 20.840"]}}, "free_path": "It leapt 1.1 Å sideways between two points, past a ridge that wasn't calculated, so it gives no barrier.", "perfect_crystal_r2SCAN": {"space_group": "Pnma (62)", "unstrained_cell_to_which_the_indices_refer": {"a_ang": 5.767, "b_ang": 3.563, "c_ang": 6.281, "alpha": 90.0, "beta": 90.0, "gamma": 90.0}, "bulk_modulus_at_fixed_shape_and_sites_GPa": 146, "atoms": [{"element": "Pd", "neighbours_ang": "1 Ge at 2.493, 2 Ge at 2.542, 2 Ge at 2.628, 1 Ge at 2.646, 2 Pd at 2.977, 2 Pd at 2.991", "bader_charge_e": -0.36}, {"element": "Ge", "neighbours_ang": "1 Pd at 2.493, 2 Pd at 2.542, 2 Pd at 2.628, 1 Pd at 2.646, 2 Ge at 2.951", "bader_charge_e": 0.36}]}, "run_times": ["r²SCAN relaxation of the perfect crystal, in the DFT code (8 atoms): 119 s on 8 vCPUs (AMD EPYC).", "a search of paths of slip on the learned potential PET-MAD (24 atoms): 79 s on 16 vCPUs (Intel Xeon).", "r²SCAN single points of the perfect crystal, in the DFT code (40 atoms): 357 s on 8 vCPUs (AMD EPYC).", "r²SCAN relaxations and single points along a slip, in the DFT code, 18 runs (40 atoms): 238 to 4,360 s each on 16 vCPUs (AMD EPYC, AMD EPYC 9755, Intel Xeon).", "PBEsol search for the perfect crystal's volume, in the DFT code (8 atoms): 26 s on 8 vCPUs (AMD EPYC).", "PBEsol single points on r²SCAN's structures, in the DFT code (40 atoms): 570 s on 16 vCPUs (Intel Xeon).", "RPBE search for the perfect crystal's volume, in the DFT code (8 atoms): 37 s on 8 vCPUs (AMD EPYC).", "RPBE single points on r²SCAN's structures, in the DFT code (40 atoms): 414 s on 16 vCPUs (Intel Xeon).", "LDA search for the perfect crystal's volume, in the DFT code (8 atoms): 28 s on 8 vCPUs (AMD EPYC).", "LDA single points on r²SCAN's structures, in the DFT code (40 atoms): 519 s on 16 vCPUs (Intel Xeon)."]}